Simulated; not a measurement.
{"property": "how strain changes a point defect's energies", "host": "silicon", "formula": "Si", "defect": "Pt on a site of Si paired with an interstitial Na", "symbol": "Pt_Si–Na_i", "method": "Plane-wave PAW DFT, in a supercell of 256 sites with one k-point away from Γ, Gaussian smearing of 0.01 eV and no symmetry, at 0 K and without vibrations, dispersion or spin–orbit coupling. Each charge starts from its own lowest site, structure and spin, which a search of many sites, rebonded shapes and random moves had found in r²SCAN and HSE06, without strain and with an older build. Other low shapes or spins were tried again here, and any that came lower was taken. HSE06 relaxed the atoms to 0.005 eV/Å without strain, and to 0.01 at each strain of the series. DD-r²SCAN and r²SCAN each moved the atoms again, without strain. Each method has its own lattice and elastic constants, and its cutoff's middle is 390 eV in HSE06, 570 eV in DD-r²SCAN and 570 eV in r²SCAN. DD-r²SCAN is a dielectric-dependent global hybrid on r²SCAN, whose 8.5% of exact exchange is the inverse of r²SCAN's optical permittivity. G₀W₀ gives only the slope of the host's gap, on r²SCAN's orbitals and lattice and among 6×6×6 k-points, and warned that its gap or screening isn't converged. Each relaxed cell was searched for lower electronic states, with an open shell's net spin held. A strained one starts from the unstrained structure and magnetic order, so another form may come lower under strain. Dipoles come from the stress less the perfect supercell's, averaged over the defect's own symmetry. Charged formation energies have Kumagai and Oba's correction, with r²SCAN's static permittivity and its slope in the strain. Their dipoles take the band edge's own slope, in place of the program's estimated offset.", "known_error": "Against measurements, and as a share of their mean size, HSE06 missed the volumes of 12 dopants in Si, Ge, GaAs and diamond by 20% on average, the pressure shifts of 16 levels in Si, Ge, GaAs and InP by 19%, and the traceless dipoles of 6 defects in Si and diamond by 26%, with every clear sign right. Most of those levels' shifts are largely the band's own. No other host was checked, and so no oxide or nitride.", "definitions": "Strain and stress are positive in tension. The conventional cell's a lies along x and its b in the plane of x and y, and tensors are listed as xx, yy, zz, yz, xz and xy. The elastic dipole is minus the formation energy's slope in the strain, with the atoms' chemical potentials fixed. The relaxation volume is that energy's slope in the pressure, where 1 Å³ is 6.24 meV/GPa. It's the crystal's change of volume at a fixed number of sites. An atom's listed neighbours are only its nearest, and may leave out bonds that are over about a tenth longer. A charged defect's values depend on where its electrons go, and have the Fermi level tied to the valence band's top unless they name the conduction band. Where a strain splits either edge, dipoles and slopes take its mean, while the series takes the highest valence state and the lowest conduction one. Under biaxial strain the crystal is a film on the named plane with a free face, and under uniaxial stress a bar along the named direction with free sides, both by linear elasticity. Slopes are for the printed orientation under each equivalent plane or direction. The series takes at each sign the one that lowers the energy most, as if the defect could turn. Each charge is oriented and turned by itself, so the difference of two charges' printed slopes needn't be a level's.", "notes": ["At the charge +1: Another spin lay close in the search, so the spin is uncertain.", "At the charge 0: Another spin lay close in the search, so the spin is uncertain.", "At the charge -1: Another spin lay close in the search, so the spin is uncertain.", "By the search it can also take the charge +2, at which it wasn't strained."], "host_crystal": {"space_group": "Fd-3m", "a_b_c_Å": {"HSE06": [5.439, 5.439, 5.439], "DD-r²SCAN": [5.438, 5.438, 5.438], "r²SCAN": [5.444, 5.444, 5.444]}, "volume_per_atom_Å3": {"HSE06": 20.11, "DD-r²SCAN": 20.1, "r²SCAN": 20.17}, "bulk_modulus_GPa": {"HSE06": 98, "DD-r²SCAN": 99, "r²SCAN": 97}, "elastic_constants_in_HSE06_GPa": {"C11": 169, "C12": 63, "C44": 81}, "band_gap_eV": {"HSE06": 1.14, "DD-r²SCAN": 1.13, "r²SCAN": 0.77}, "gap_under_pressure_meV_per_GPa": {"HSE06": -17.8, "DD-r²SCAN": -17.0, "r²SCAN": -17.7, "G₀W₀": -15.4}, "dipole_to_add_per_unit_charge_for_the_conduction_band_in_HSE06_eV": [-1.7, -1.7, -1.7, 0.0, 0.0, 0.0]}, "states": [{"charge": 1, "net_spin_μB": 0, "structure_in_HSE06": {"point_group_within_0.04_Å": "1", "in_words": "One Pt has 4 Si at 2.34 to 2.39 Å and 1 Na at 2.68 Å, and lies on a site of Si, which in the perfect crystal has 4 neighbours at a mean 2.35 Å. One Na lies between the sites, with 4 Si at 2.50 to 2.57 Å, 1 Pt at 2.68 Å and 5 Si at 2.72 to 2.81 Å.", "nearest_atoms_Å": ["Pt -1.34 0.00 -0.02", "Na 1.34 0.00 0.02", "Si -2.66 -1.49 -1.25", "Si -2.64 1.45 1.29", "Si -0.18 -1.56 1.38", "Si -0.14 1.58 -1.36", "Si 2.80 1.43 1.46", "Si 2.80 -1.44 -1.43", "Si 1.32 0.03 -2.71", "Si 1.31 -0.03 2.74", "Si 4.14 -0.01 0.01", "Si 1.39 -2.81 0.01", "Si 1.41 2.81 0.02"]}, "elastic_dipole_eV": {"HSE06": [3.3, 15.5, 4.4, -2.9, -0.2, 0.9], "DD-r²SCAN": [3.5, 15.4, 4.8, -3.3, 0.0, 0.0], "r²SCAN": [3.7, 15.2, 5.0, -3.4, 0.0, 0.0]}, "relaxation_volume_Å3": {"HSE06": 12.7, "DD-r²SCAN": 12.8, "r²SCAN": 13.2}, "relaxation_volume_with_the_Fermi_level_at_the_conduction_band_Å3": {"HSE06": 9.8, "DD-r²SCAN": 10.1, "r²SCAN": 10.4}, "slopes_of_the_formation_energy": {"meV_per_%_of_biaxial_strain": {"(0 0 1)": {"HSE06": -156, "DD-r²SCAN": -155, "r²SCAN": -152}, "(0 1 0)": {"HSE06": 38, "DD-r²SCAN": 30, "r²SCAN": 24}, "(1 0 0)": {"HSE06": -174, "DD-r²SCAN": -176, "r²SCAN": -175}}, "meV_per_%_of_strain_under_uniaxial_stress": {"[1 1 0]": {"HSE06": -83, "DD-r²SCAN": -72, "r²SCAN": -71}, "[1 -1 0]": {"HSE06": -63, "DD-r²SCAN": -72, "r²SCAN": -71}, "[1 0 -1]": {"HSE06": 15, "DD-r²SCAN": 14, "r²SCAN": 11}, "[0 1 1]": {"HSE06": -51, "DD-r²SCAN": -47, "r²SCAN": -46}, "[1 0 1]": {"HSE06": 20, "DD-r²SCAN": 14, "r²SCAN": 11}, "[0 1 -1]": {"HSE06": -112, "DD-r²SCAN": -118, "r²SCAN": -118}}}}, {"charge": 0, "net_spin_μB": 1, "structure_in_HSE06": {"point_group_within_0.04_Å": "mm2", "in_words": "One Pt has 4 Si at 2.33 to 2.38 Å and 1 Na at 2.64 Å, and lies on a site of Si, which in the perfect crystal has 4 neighbours at a mean 2.35 Å. One Na lies between the sites, with 4 Si at 2.51 to 2.58 Å, 1 Pt at 2.64 Å and 5 Si at 2.76 to 2.82 Å. The largest moments, in μB, are 0.22 on Pt, 0.12 on Si and 0.12 on Si.", "nearest_atoms_Å": ["Pt 0.00 1.32 0.00", "Na 0.00 -1.32 0.00", "Si 1.37 2.59 -1.39", "Si -1.38 2.59 1.38", "Si -1.47 0.19 -1.48", "Si 1.47 0.19 1.48", "Si 1.43 -2.79 -1.44", "Si -1.44 -2.79 1.43", "Si 2.76 -1.35 0.03", "Si -2.76 -1.35 -0.04", "Si 0.03 -1.35 2.76", "Si -0.03 -1.35 -2.77", "Si 0.00 -4.14 0.00"]}, "elastic_dipole_eV": {"HSE06": [11.1, 1.1, 11.1, 0.0, 3.1, 0.0], "DD-r²SCAN": [11.3, 1.2, 11.3, 0.0, 3.2, 0.0], "r²SCAN": [11.2, 1.3, 11.2, 0.0, 3.1, 0.0]}, "relaxation_volume_Å3": {"HSE06": 12.7, "DD-r²SCAN": 12.8, "r²SCAN": 13.1}, "slopes_of_the_formation_energy": {"meV_per_%_of_biaxial_strain": {"(0 0 1), (1 0 0)": {"HSE06": -39, "DD-r²SCAN": -42, "r²SCAN": -43}, "(0 1 0)": {"HSE06": -215, "DD-r²SCAN": -217, "r²SCAN": -214}}, "meV_per_%_of_strain_under_uniaxial_stress": {"[1 1 0], [1 -1 0], [0 1 1], [0 1 -1]": {"HSE06": -18, "DD-r²SCAN": -19, "r²SCAN": -20}, "[1 0 -1]": {"HSE06": -67, "DD-r²SCAN": -68, "r²SCAN": -67}, "[1 0 1]": {"HSE06": -134, "DD-r²SCAN": -135, "r²SCAN": -134}}}}, {"charge": -1, "net_spin_μB": 0, "structure_in_HSE06": {"point_group_within_0.04_Å": "mm2", "in_words": "One Pt has 4 Si at 2.31 to 2.36 Å and 1 Na at 2.66 Å, and lies on a site of Si, which in the perfect crystal has 4 neighbours at a mean 2.35 Å. One Na lies between the sites, with 4 Si at 2.52 to 2.54 Å, 1 Pt at 2.66 Å and 5 Si at 2.76 to 2.85 Å. The host's other largest moves are Si by 0.32 Å and Si by 0.32 Å.", "nearest_atoms_Å": ["Pt 0.00 1.33 0.00", "Na 0.00 -1.33 0.00", "Si 1.43 2.44 -1.43", "Si -1.43 2.44 1.43", "Si -1.45 0.17 -1.45", "Si 1.45 0.17 1.45", "Si 1.43 -2.83 -1.43", "Si -1.43 -2.83 1.43", "Si 2.76 -1.39 0.04", "Si -2.76 -1.39 -0.05", "Si 0.04 -1.39 2.76", "Si -0.04 -1.39 -2.76", "Si 0.00 -4.18 0.00"]}, "elastic_dipole_eV": {"HSE06": [12.2, -2.0, 12.2, 0.0, -0.6, 0.0], "DD-r²SCAN": [12.3, -1.8, 12.3, 0.0, -0.5, 0.0], "r²SCAN": [12.1, -1.5, 12.1, 0.0, -0.5, 0.0]}, "relaxation_volume_Å3": {"HSE06": 12.2, "DD-r²SCAN": 12.3, "r²SCAN": 12.5}, "relaxation_volume_with_the_Fermi_level_at_the_conduction_band_Å3": {"HSE06": 15.0, "DD-r²SCAN": 15.0, "r²SCAN": 15.4}, "slopes_of_the_formation_energy": {"meV_per_%_of_biaxial_strain": {"(0 0 1), (1 0 0)": {"HSE06": -11, "DD-r²SCAN": -15, "r²SCAN": -17}, "(0 1 0)": {"HSE06": -259, "DD-r²SCAN": -260, "r²SCAN": -254}}, "meV_per_%_of_strain_under_uniaxial_stress": {"[1 1 0], [1 -1 0], [0 1 1], [0 1 -1]": {"HSE06": -5, "DD-r²SCAN": -7, "r²SCAN": -8}, "[1 0 -1]": {"HSE06": -127, "DD-r²SCAN": -127, "r²SCAN": -124}, "[1 0 1]": {"HSE06": -115, "DD-r²SCAN": -116, "r²SCAN": -114}}}}], "levels": [{"transition": "(+1/0)", "above_the_valence_band_eV": {"HSE06": 0.54, "DD-r²SCAN": 0.51, "r²SCAN": 0.36}, "growth_of_its_distance_from_the_valence_band_meV_per_GPa": {"HSE06": 0, "DD-r²SCAN": 0, "r²SCAN": -1}, "growth_of_its_distance_from_the_conduction_band_meV_per_GPa": {"HSE06": -18, "DD-r²SCAN": -17, "r²SCAN": -17}}, {"transition": "(0/-1)", "above_the_valence_band_eV": {"HSE06": 0.89, "DD-r²SCAN": 0.9, "r²SCAN": 0.71}, "growth_of_its_distance_from_the_valence_band_meV_per_GPa": {"HSE06": -3, "DD-r²SCAN": -3, "r²SCAN": -3}, "growth_of_its_distance_from_the_conduction_band_meV_per_GPa": {"HSE06": -14, "DD-r²SCAN": -14, "r²SCAN": -14}}], "agreement_of_the_methods": "Each of the defect's volumes and slopes has 3 methods. Of the 25 that aren't close to zero, they agree on every sign, and their range is a median 4% of the largest size.", "series_in_HSE06": {"hydrostatic_pressure": {"volume_change_%": [-1.5, 0.0, 1.5], "pressure_GPa": [1.52, 0.0, -1.42], "band_gap_eV": [1.109, 1.136, 1.162], "charge_+1": {"change_in_formation_energy_meV": [118, 0, -115], "the_same_at_the_conduction_band_meV": [91, 0, -89], "mean_distance_from_Pt_to_its_4_nearest_Si_Å": [2.358, 2.367, 2.375], "mean_distance_from_Na_to_its_7_nearest_Si_Å": [2.615, 2.628, 2.641]}, "charge_0": {"change_in_formation_energy_meV": [118, 0, -115], "mean_distance_from_Pt_to_its_4_nearest_Si_Å": [2.343, 2.351, 2.359], "mean_distance_from_Na_to_its_8_nearest_Si_Å": [2.64, 2.653, 2.666]}, "charge_-1": {"change_in_formation_energy_meV": [112, 0, -111], "mean_distance_from_Pt_to_its_4_nearest_Si_Å": [2.326, 2.334, 2.341], "mean_distance_from_Na_to_its_8_nearest_Si_Å": [2.631, 2.644, 2.657]}, "(+1/0)_above_the_valence_band_eV": [0.544, 0.544, 0.544], "(0/-1)_above_the_valence_band_eV": [0.885, 0.891, 0.895]}, "biaxial_strain_on_(0 0 1)_unless_another_is_named": {"strain_%": [-2.0, -1.0, 0.0, 1.0, 2.0], "stress_GPa": [-3.92, -1.9, 0.0, 1.8, 3.49], "volume_change_per_unit_strain": 1.26, "band_gap_eV": [0.89, 1.015, 1.136, 0.965, 0.799], "rise_of_the_valence_top_beyond_its_mean_slope_meV": [97, 46, 0, 86, 169], "what_spin–orbit_coupling_would_add_to_that_rise_meV": [0, 0, 0, -14, -16], "charge_+1": {"plane": ["(0 1 0)", "(0 1 0)", null, "(1 0 0)", "(1 0 0)"], "change_in_formation_energy_meV": [-20, -3, 0, -89, -179], "the_same_at_the_conduction_band_meV": [-266, -124, 0, -260, -516], "mean_distance_from_Pt_to_its_4_nearest_Si_Å": [2.355, 2.361, 2.367, 2.375, 2.383], "mean_distance_from_Na_to_its_7_nearest_Si_Å": [2.593, 2.61, 2.628, 2.637, 2.646]}, "charge_0": {"plane": ["(0 0 1)", "(0 0 1)", null, "(0 1 0)", "(0 1 0)"], "change_in_formation_energy_meV": [-27, 1, 0, -212, -418], "mean_distance_from_Pt_to_its_4_nearest_Si_Å": [2.341, 2.346, 2.351, 2.358, 2.366], "mean_distance_from_Na_to_its_8_nearest_Si_Å": [2.63, 2.64, 2.653, 2.669, 2.685]}, "charge_-1": {"plane": ["(0 0 1)", "(0 0 1)", null, "(0 1 0)", "(0 1 0)"], "change_in_formation_energy_meV": [-88, -38, 0, -341, -671], "mean_distance_from_Pt_to_its_4_nearest_Si_Å": [2.323, 2.328, 2.334, 2.341, 2.348], "mean_distance_from_Na_to_its_8_nearest_Si_Å": [2.627, 2.636, 2.644, 2.66, 2.676]}, "(+1/0)_above_the_valence_band_eV": [0.538, 0.549, 0.544, 0.422, 0.306], "(0/-1)_above_the_valence_band_eV": [0.829, 0.851, 0.891, 0.762, 0.638]}, "uniaxial_stress_along_[1 1 0]_unless_another_is_named": {"strain_%": [-1.0, 0.0, 1.0], "stress_GPa": [-1.76, 0.0, 1.7], "volume_change_per_unit_strain": 0.59, "band_gap_eV": [1.027, 1.136, 1.048], "rise_of_the_valence_top_beyond_its_mean_slope_meV": [74, 0, 40], "what_spin–orbit_coupling_would_add_to_that_rise_meV": [-13, 0, -5], "charge_+1": {"direction": ["[1 0 1]", null, "[0 1 -1]"], "change_in_formation_energy_meV": [49, 0, -80], "the_same_at_the_conduction_band_meV": [-60, 0, -168], "mean_distance_from_Pt_to_its_4_nearest_Si_Å": [2.364, 2.367, 2.369], "mean_distance_from_Na_to_its_7_nearest_Si_Å": [2.62, 2.628, 2.64]}, "charge_0": {"direction": ["[1 1 0]", null, "[1 0 1]"], "change_in_formation_energy_meV": [-14, 0, -131], "mean_distance_from_Pt_to_its_4_nearest_Si_Å": [2.349, 2.351, 2.355], "mean_distance_from_Na_to_its_8_nearest_Si_Å": [2.646, 2.653, 2.66]}, "charge_-1": {"direction": ["[1 1 0]", null, "[1 0 -1]"], "change_in_formation_energy_meV": [-83, 0, -166], "mean_distance_from_Pt_to_its_4_nearest_Si_Å": [2.331, 2.334, 2.336], "mean_distance_from_Na_to_its_8_nearest_Si_Å": [2.64, 2.644, 2.652]}, "(+1/0)_above_the_valence_band_eV": [0.482, 0.544, 0.493], "(0/-1)_above_the_valence_band_eV": [0.821, 0.891, 0.856]}}, "run_times": ["r²SCAN relaxation and search for lower states of the perfect supercell, in the DFT code (256 atoms): 229 s on 16 vCPUs (AMD EPYC).", "r²SCAN relaxation, in the DFT code, 2 runs (257 atoms): 225 to 410 s each on 8 vCPUs (AMD EPYC 9755, Intel Xeon).", "r²SCAN relaxation, in the DFT code, 4 runs (257 atoms): 312 to 867 s each on 16 vCPUs (AMD EPYC 9755).", "HSE06 relaxation and search for lower states of the perfect supercell, in the DFT code (256 atoms): 30 s on one H200.", "HSE06 relaxation, in the DFT code, 6 runs (257 atoms): 16 to 33 s each on one H100.", "HSE06 relaxation and search for lower states, in the DFT code, 3 runs (257 atoms): 45 to 83 s each on one H100.", "HSE06 relaxations and searches for lower states under strain of the perfect supercell, in the DFT code, 3 runs (256 atoms): 59 to 105 s each on one H100.", "HSE06 relaxations and searches for lower states under strain of the perfect supercell, in the DFT code, 5 runs (256 atoms): 56 to 110 s each on one H200.", "HSE06 relaxations and searches for lower states under strain, in the DFT code, 3 runs (257 atoms): 299 to 331 s each on one H100.", "DD-r²SCAN relaxation and search for lower states of the perfect supercell, in the DFT code (256 atoms): 62 s on one H200.", "DD-r²SCAN relaxation and search for lower states, in the DFT code, 3 runs (257 atoms): 80 to 114 s each on one H100.", "r²SCAN relaxation and search for lower states, in the DFT code, 3 runs (257 atoms): 673 to 729 s each on 16 vCPUs (AMD EPYC 9755, Intel Xeon 6975P-C)."]}